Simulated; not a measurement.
{"series": "Adsorption of the hydrides of C, N, O and F on Si(100)-(2×1), with one Br on each dimer atom, beyond DFT", "what_changes": "the element", "about": "These values are gathered from the members' own records, and the series may have further members that aren't given here. A pair of members is compared in the methods that have both. The methods disagree on it if two put it in opposite orders, each by more than any stated margin, and it's otherwise too close to tell if one is within that margin. Signs are counted likewise. A percentage is null where the mean size is within the margin. Agreement between methods doesn't show that they're right.", "quantities": [{"quantity": "adsorption energy, in eV", "methods_and_checks": ["Plane-wave PAW DFT, with one adsorbate in a periodic slab's cell. A learned potential proposed the poses, r²SCAN+rVV10 relaxed the best, and the other functionals took its lowest structure, which they relaxed again on metals and left as it was elsewhere, so another form may be lower in them. Each value is for the lowest structure found in which the adsorbate stays whole, counted from the clean slab and the free adsorbate, and is negative for binding. A member that reacted in every start, or in effect in its lowest structure, is missing. Reactions weren't searched for and no barrier was calculated, so a member with no remark on a lower product may be only metastable too. Members can also differ in their cell, as each one's coverage shows, and unlike surfaces in their slab's thickness and in how fully they're ended. The methods beyond DFT are single points on r²SCAN+rVV10's structures. The RPA takes the whole slab and PBEsol's orbitals, and rSE adds renormalised single excitations. A CCSD(T)-corrected value is RPA+rSE's on the slab, or failing that r²SCAN+rVV10's, plus CCSD(T)'s difference from it on a capped cluster."], "members": [{"member": "NH3", "note": "0.8 per nm²; no bond to the surface; in r²SCAN+rVV10 its class is unchecked against measurements; in CCSD(T) its class is unchecked against measurements", "CCSD(T)-corrected": -0.18, "RPA+rSE": -0.2, "RPA": -0.13, "r²SCAN+rVV10": -0.2, "rev-vdW-DF2": -0.16, "RPBE-D3": -0.18, "HSE06-D3": -0.18, "ωB97M-V": -0.19}, {"member": "H2O", "note": "0.8 per nm²; hydrogen-bonded, reaching below the outermost atoms; in r²SCAN+rVV10 its class is unchecked against measurements; in CCSD(T) its class is unchecked against measurements", "CCSD(T)-corrected": -0.24, "RPA+rSE": -0.36, "RPA": -0.12, "r²SCAN+rVV10": -0.31, "rev-vdW-DF2": -0.23, "RPBE-D3": -0.13, "HSE06-D3": -0.24, "ωB97M-V": -0.36}, {"member": "HF", "note": "0.8 per nm²; hydrogen-bonded, reaching below the outermost atoms; in r²SCAN+rVV10 its class is unchecked against measurements; in CCSD(T) its class is unchecked against measurements", "CCSD(T)-corrected": -0.13, "RPA+rSE": -0.24, "RPA": -0.04, "r²SCAN+rVV10": -0.25, "rev-vdW-DF2": -0.16, "RPBE-D3": -0.01, "HSE06-D3": -0.12, "ωB97M-V": -0.25}], "agreement": {"margin": 0.05, "all methods": {"on_each_member's_sign": {"agree": 2, "disagree": 0, "too_close_to_tell": 1}, "on_each_pair's_order": {"agree": 1, "disagree": 1, "too_close_to_tell": 1}}, "RPA+rSE against CCSD(T)-corrected": {"on_each_member's_sign": {"agree": 3, "disagree": 0}, "on_each_pair's_order": {"agree": 2, "disagree": 0, "too_close_to_tell": 1}, "mean_difference": -0.0833, "mean_absolute_difference_as_percent_of_the_mean_size": 45.5, "mean_absolute_difference_in_changes_between_members_as_percent_of_their_mean_size": 90.9}, "RPA against CCSD(T)-corrected": {"on_each_member's_sign": {"agree": 2, "disagree": 0, "too_close_to_tell": 1}, "on_each_pair's_order": {"agree": 1, "disagree": 0, "too_close_to_tell": 2}, "mean_difference": 0.0867, "mean_absolute_difference_as_percent_of_the_mean_size": 47.3, "mean_absolute_difference_in_changes_between_members_as_percent_of_their_mean_size": 63.6}, "r²SCAN+rVV10 against CCSD(T)-corrected": {"on_each_member's_sign": {"agree": 3, "disagree": 0}, "on_each_pair's_order": {"agree": 2, "disagree": 0, "too_close_to_tell": 1}, "mean_difference": -0.07, "mean_absolute_difference_as_percent_of_the_mean_size": 38.2, "mean_absolute_difference_in_changes_between_members_as_percent_of_their_mean_size": 90.9}, "rev-vdW-DF2 against CCSD(T)-corrected": {"on_each_member's_sign": {"agree": 3, "disagree": 0}, "on_each_pair's_order": {"agree": 2, "disagree": 0, "too_close_to_tell": 1}, "mean_difference": 0.0, "mean_absolute_difference_as_percent_of_the_mean_size": 10.9, "mean_absolute_difference_in_changes_between_members_as_percent_of_their_mean_size": 45.5}, "RPBE-D3 against CCSD(T)-corrected": {"on_each_member's_sign": {"agree": 2, "disagree": 0, "too_close_to_tell": 1}, "on_each_pair's_order": {"agree": 1, "disagree": 0, "too_close_to_tell": 2}, "mean_difference": 0.0767, "mean_absolute_difference_as_percent_of_the_mean_size": 41.8, "mean_absolute_difference_in_changes_between_members_as_percent_of_their_mean_size": 109.1}, "HSE06-D3 against CCSD(T)-corrected": {"on_each_member's_sign": {"agree": 3, "disagree": 0}, "on_each_pair's_order": {"agree": 2, "disagree": 0, "too_close_to_tell": 1}, "mean_difference": 0.00333, "mean_absolute_difference_as_percent_of_the_mean_size": 1.8, "mean_absolute_difference_in_changes_between_members_as_percent_of_their_mean_size": 9.1}, "ωB97M-V against CCSD(T)-corrected": {"on_each_member's_sign": {"agree": 3, "disagree": 0}, "on_each_pair's_order": {"agree": 2, "disagree": 0, "too_close_to_tell": 1}, "mean_difference": -0.0833, "mean_absolute_difference_as_percent_of_the_mean_size": 45.5, "mean_absolute_difference_in_changes_between_members_as_percent_of_their_mean_size": 100.0}}}]}